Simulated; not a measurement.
{"formula": "Y4Ir3Ga16", "space_group": "P4/mmm", "property": "orbital make-up of the electronic states", "method": {"name": "r²SCAN, with Löwdin's projections of the states", "program": "our DFT code", "known_error": "In our tests on 61 crystals, our DFT code and VASP agreed within 0.05 eV on a centre and 1 point on a share nine times in ten, but another choice of orbitals often changes a share by 10 to 60% of itself, and typically moves a centre by 0.1 eV, or by 0.3 for an early metal's d and 0.7 for a metal's p."}, "notes": ["Our DFT code projects the states on free atoms' orbitals, made orthogonal by Löwdin's method, and our own script averages over energy, so counts and shares are approximate.", "A shell's centre is the mean energy of the middle 80% of its filled states, over all its element's atoms, and its marks are the means around their 10% and 90% points. Its count includes its share of the bonds, so a formally empty shell has one too.", "Energies are from the Fermi level, and states are counted down to −12 eV, or −17 for Y 4d, Ga 4s and Ga 4p. A shell may have gaps between its marks, so its centre is a mean and needn't be a level. Weight in a distant band can pull a mark far out, and the centre too.", "Densities of states are of both spins, and are converged to about 5%, except beside narrow peaks and in dips. Those at the Fermi level are averaged over about 0.1 eV, so beside a steep edge they take in its tail.", "The rest of the states lies in shells that aren't named, such as most elements' outer s, or in no orbital, as between the atoms. Most metals' empty p shells aren't projected on, so their neighbours' counts and shares take in part of that weight.", "The d shell of Y is wide enough to take in part of the neighbours' states, so its weight in the filled states and at the Fermi level can be too high.", "These states are calculated without spin–orbit coupling, which would split Ir 5d."], "structure": {"cell": {"a": 6.109, "c": 11.118}, "sites": [["Y", "4i", 0, 0.5, 0.1947], ["Ir", "1a", 0, 0, 0], ["Ir", "2e", 0, 0.5, 0.5], ["Ga", "2g", 0, 0, 0.2252], ["Ga", "2h", 0.5, 0.5, 0.1946], ["Ga", "4j", 0.2889, 0.2889, 0], ["Ga", "8r", 0.2481, 0.2481, 0.3804]], "relaxed_in": "r²SCAN", "starting_structure": "a guess, made by putting other elements into another crystal's structure, and relaxing or resizing it with learned potentials"}, "values": {"filled_shells": {"Y 4d": {"electrons_per_atom": 2.3, "centre_eV": -2.85, "lower_mark_eV": -7.1, "upper_mark_eV": -0.6}, "Ir 5d": {"electrons_per_atom": 8.0, "centre_eV": -3.23, "lower_mark_eV": -5.4, "upper_mark_eV": -1.4}, "Ga 4s": {"electrons_per_atom": 1.0, "centre_eV": -6.73, "lower_mark_eV": -9.9, "upper_mark_eV": -2.9}, "Ga 4p": {"electrons_per_atom": 2.0, "centre_eV": -3.61, "lower_mark_eV": -8.3, "upper_mark_eV": -0.8}}, "states_at_the_fermi_level_per_eV_per_atom": 0.14, "mean_states_per_eV_per_atom_in_ranges_from_the_fermi_level": {"−1.5 to 0 eV": 0.38, "−0.3 to 0 eV": 0.21, "0 to 0.3 eV": 0.14, "0 to 1.5 eV": 0.27}, "shares_at_the_fermi_level_percent": {"Ga 4p": 54, "Y 4d": 20, "Ir 5d": 12, "Ga 4s": 10, "the rest": 4}, "states_at_the_fermi_level_per_eV_per_atom_of_its_element": {"Y 4d": 0.17, "Ir 5d": 0.14, "Ga 4s": 0.02, "Ga 4p": 0.11}}, "ground_state": {"method": "r²SCAN", "program": "our DFT code", "energy_above_hull_meV_per_atom": 0, "magnetic_order": "none"}, "notes_on_the_results": {"notes": ["Within 1.5 eV of the Fermi level the density of states, per eV and atom and averaged over about 0.1 eV, is highest (0.58) at the lower end of that range. Within 1.5 eV of the Fermi level it is lowest (0.13) at +0.05 eV."]}, "run_times": {"this_property": ["Our DFT code, r²SCAN single point with density of states (23 atoms, 144 k-points, 726-point k-mesh for the density of states): 80 s on 16 vCPUs (Intel Xeon)."]}}